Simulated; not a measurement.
{"reaction": "Hf(CH3O)4 + Zn(C2H5)2 → Hf(C2H5)(CH3O)3 + Zn(C2H5)(CH3O)", "what": "Exchange of ligands in the gas: CH3O on Hf changes places with C2H5 on the Zn of Zn(C2H5)2.", "about": "One reaction of two uncharged molecules in the gas. The first is a precursor for atomic layer or chemical vapour deposition, a fragment of one or the product of its earlier exchanges, and the other a co-reactant, etchant, by-product or radical that it may meet. Such reactions run where doses overlap, and are only analogues of those on a surface. The reaction was listed by rule, so the same pair may react faster in another way, and its molecules may never have been made. Each is taken as a monomer, though some, such as BH3 and many of Al's, dimerise. Formulas show which atoms are joined, and no multiple bonds.", "method": {"program": "PySCF 2.15.1, in Gaussian basis sets with density fitting. Elements beyond Kr have scalar-relativistic core potentials, and lighter ones no relativity.", "search": "The learned potential OrbMol-v2 searched each molecule's shapes, conformers and spins. It sought the path from random guesses with the bonds half made, and by drawing the free molecules together, and followed each saddle down on both sides. Isomers of one complex are taken to interconvert freely.", "structures": "The lowest few forms of each molecule and the lowest path's saddles were relaxed in ωB97X-D3(BJ), in def2-TZVP with def2-SVP on C and H. So were that path's intermediates, and the reactants' complex and the deepest one where the potential binds them by over 34 kJ/mol, in one whole spin. That functional also gave the harmonic vibrations (by finite differences), the dipoles, the Mayer bond orders and the Hirshfeld charges, whose free atoms are spherical, spin-restricted Hartree–Fock ones.", "energies": "Single points on those structures in def2-TZVPD, with no counterpoise correction. ωB97M-V is the main method, and each molecule has the spin that is lowest in it. Open shells are unrestricted, and so is a singlet saddle, pair's complex or molecule with a partly filled d shell, where ωB97X-D3(BJ) finds that lower. Those states were tested for stability only in that functional, from which the others start. The d⁰ molecules of Cr, Ru and Os were tested too, unless a doubt says otherwise, but are taken as open shells only where all four functionals prefer that by 8 kJ/mol or more, since exact exchange favours it. Other singlet molecules are restricted and untested. r²SCAN has no exact exchange, and usually puts barriers too low. Spin–orbit coupling is left out, but for the levels of free O, OH and halogen atoms, which are from separate first-order PBE0 runs in our DFT code.", "thermal_terms": "Ideal gases at 1 bar, of rigid rotors with unscaled harmonic vibrations, each in one conformer. The entropy of modes under about 100 cm⁻¹ is damped by Grimme's formula. All the methods share these terms.", "rates": "Transition-state theory from the free reactants over each saddle, with Eckart's tunnelling. That is in series with their meeting, as hard spheres 5 Å across, and with the products' parting, by detailed balance with such a meeting (or for a single product, with its falling apart at kT/h). They're forward rates, in the limit of high pressure, with any complex in a steady state. An error of 10 kJ/mol changes one eightfold at 300 °C. The shared entropies' error can be tenfold too, and isn't in the spread."}, "known_errors": ["Against measurements on small molecules, ωB97M-V missed three of our five marks. Its reaction enthalpies are off by 7 kJ/mol on average (8%) in 27 cases with no transition metal, which passed, and by 20 (24%) in 14 with one, which missed. Its 16 rates of abstraction are off threefold on average, which passed. Its 12 other rates are off twentyfold, and their changes between like cases by 106%, which missed. The worst are its only two of transition metals: Ti(NMe2)4 with NH3 is ten million times too slow, for no known reason, and Fe(CO)4 with H2, which changes spin, 20,000 times too fast. Its 20 activation energies are off by 7 kJ/mol (42%), which missed. In that order CCSD(T), which lacks that Ti case, is off by 6%, 16%, elevenfold, eightfold and 21%. Four more cases have no calculated rate. Nearly all the rates are of silanes and germanes, and none is of Mo, W, Ru, Rh or Ir, nor of an exchange between centres, a silylation, an addition to an oxo or a transfer of O.", "In 47 random cases with a rate, most of them small, a separate search from other random starts gave one over ten times higher in 1 (2%), by 300,000 times, and over ten times lower in 2.", "DFT refines only the potential's lowest saddle for a stage, unless that fails. "], "molecules": {"Hf(CH3O)4": {"spin": "singlet", "reacting_bonds": ["Hf–O 1.93 Å, order 0.98"], "charges_e": ["Hf +0.88"], "dipole_D": 0.02, "symmetry_number": 12}, "Zn(C2H5)2": {"spin": "singlet", "reacting_bonds": ["Zn–C 1.96 Å, order 0.97"], "charges_e": ["Zn +0.48"], "dipole_D": 0.13, "symmetry_number": 2}, "Hf(C2H5)(CH3O)3": {"spin": "singlet", "reacting_bonds": ["Hf–C 2.23 Å, order 0.95"], "charges_e": ["Hf +0.83"], "dipole_D": 1.83, "symmetry_number": 1}, "Zn(C2H5)(CH3O)": {"spin": "singlet", "reacting_bonds": ["Zn–O 1.78 Å, order 0.90"], "charges_e": ["Zn +0.55"], "dipole_D": 1.65, "symmetry_number": 1}}, "reaction_enthalpy_at_298_K_kJ_mol": {"ωB97M-V": 106.9, "PW6B95-D3(BJ)": 107.7, "PBE0-D3(BJ)": 105.0, "r²SCAN-D4": 103.9, "range": "3.8 kJ/mol, 4% of their mean size", "signs": "agree"}, "of_which_zero_point_kJ_mol": -1.1, "reaction_entropy_at_298_K_J_mol_K": 25.7, "ωB97M-V_reaction_free_energy_at_1_bar_kJ_mol": {"100 °C": 97.0, "200 °C": 93.8, "300 °C": 90.6, "400 °C": 87.3}, "paths": [{"whole_spin": "singlet", "tries": 88, "path": "The lowest found. A lower one may exist.", "stages": [{"no_barrier": "On the potential the free products can fall together into the reactants' complex with no barrier. ωB97X-D3(BJ) single points at 21 places on that approach, from +5 to -168 kJ/mol over those molecules in their lowest spins, show none over 4 kJ/mol, though one between two of them wouldn't show, and that functional and basis tend to bind more than ωB97M-V does."}], "lowest_complexes_found": [{"what": "the products' complex", "enthalpy_over_the_free_reactants_at_298_K_kJ_mol": {"ωB97M-V": -59.1, "PW6B95-D3(BJ)": -51.3, "PBE0-D3(BJ)": -49.8, "r²SCAN-D4": -57.3, "range": "9.3 kJ/mol, 17% of their mean size", "signs": "agree"}, "entropy_at_298_K_J_mol_K": -185.5, "parting": ["Hf–O 2.16 Å, order 0.46", "Zn–C 3.89 Å, order 0.00"], "forming": ["Hf–C 2.24 Å, order 0.98", "Zn–O 1.94 Å, order 0.42"], "other_bonds_between_the_two": ["O–Zn 1.98 Å, order 0.37"], "charge_on_the_first_reactants_atoms_e": -0.08}, {"what": "the reactants' complex", "enthalpy_over_the_free_reactants_at_298_K_kJ_mol": {"ωB97M-V": -43.6, "PW6B95-D3(BJ)": -43.5, "PBE0-D3(BJ)": -34.7, "r²SCAN-D4": -42.9, "range": "8.9 kJ/mol, 22% of their mean size", "signs": "agree"}, "entropy_at_298_K_J_mol_K": -185.2, "parting": ["Hf–O 1.95 Å, order 0.86", "Zn–C 1.98 Å, order 0.97"], "forming": ["Hf–C 3.39 Å, order 0.05", "Zn–O 2.47 Å, order 0.08"], "charge_on_the_first_reactants_atoms_e": 0.08}]}], "rates": {"no_saddle": "The methods enter only by the reaction's free energy, so their agreement says nothing of the rate's error.", "°C": [100, 200, 300, 400], "log10_rate_constant_cm3_per_molecule_and_s": {"ωB97M-V": [-23.2, -19.9, -17.8, -16.3], "PW6B95-D3(BJ)": [-23.3, -20.0, -17.9, -16.3], "PBE0-D3(BJ)": [-22.9, -19.7, -17.6, -16.1], "r²SCAN-D4": [-22.8, -19.6, -17.5, -16.0], "range": [0.5, 0.4, 0.4, 0.3]}, "ωB97M-V_log10_chance_per_collision": [-13.6, -10.4, -8.3, -6.8], "ωB97M-V_limited_at_300_°C_by": "the products' parting, so this is only a ceiling, and the need to line up can make the real rate far lower"}, "run_times": ["search over shapes, conformers and spins, with the learned potential OrbMol-v2, 4 runs (13 to 23 atoms): 29 to 63 s each on 4 vCPUs (AMD EPYC, Intel Xeon).", "ωB97X-D3(BJ) relaxations and vibrations, and single points in four functionals, in PySCF, 4 runs (13 to 23 atoms): 303 to 1,650 s each on 8 vCPUs (AMD EPYC).", "search for a reaction's path, with the learned potential OrbMol-v2 (36 atoms): 2,061 s on 16 vCPUs (AMD EPYC).", "ωB97X-D3(BJ) single points along a path, in PySCF (36 atoms): 970 s on 32 vCPUs (AMD EPYC).", "ωB97X-D3(BJ) relaxation of a complex, its vibrations, and single points in four functionals, in PySCF, 2 runs (36 atoms): 5,327 to 7,401 s each on 32 vCPUs (AMD EPYC)."]}